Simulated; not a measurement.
{"formula": "MoSe4At", "space_group": "P-1", "property": "Bader charges", "method": {"name": "r²SCAN+rVV10, with Bader's analysis of the density", "program": "our DFT code", "known_error": "In our tests on over 100 crystals, our DFT code's and VASP's mean charges of an element differed by 0.01 e in the median, and by about 0.3 e at most, in perchlorates, where our DFT code's match a calculation with all the electrons."}, "notes": ["Sites are numbered by element in the order of the structure's list, and are given only where an element's atoms differ by 0.05 e or more.", "A Bader charge is not an oxidation state: in a salt it's usually smaller, and in an alloy it also counts how the atoms share the space.", "Our own script averages the atoms' charges, and gives any maximum of the density on a bond between two like atoms of a non-metal or metalloid to those atoms.", "The values leave out spin–orbit coupling.", "The remaining notes are on the crystal's structure and ground state.", "Nearly all the compounds of At from which the hull is built are copies of like elements' compounds, so a missing competing phase is likelier than usual.", "Spin–orbit coupling, left out unless a result names it, is strong in At. In our r²SCAN tests it raised four astatides' formation energies by 0.2 eV per At atom, lowered KAtF₄'s by as much, and narrowed the astatides' gaps by up to 0.9 eV.", "With spin–orbit coupling a gap in r²SCAN+rVV10 is usually too narrow, so it needn't be nearer the real one than the gap without."], "caution": "The crystal's structure or ground state is in some doubt; see the notes after the results.", "structure": {"cell": {"a": 6.393, "b": 7.332, "c": 8.492, "alpha": 105.51, "beta": 111.71, "gamma": 100.68}, "sites": [["Mo", "2i", 0.221, 0.0012, 0.0006], ["Se", "2i", 0.0829, 0.8889, 0.2157], ["Se", "2i", 0.1256, 0.3144, 0.1225], ["Se", "2i", 0.3313, 0.8066, 0.743], ["Se", "2i", 0.4486, 0.7378, 1.0107], ["At", "2i", 0.3295, 0.2419, 0.5642]], "relaxed_in": "r²SCAN+rVV10", "starting_structure": "a guess, made by putting other elements into another crystal's structure, with its cell estimated from like compounds, by learned potentials and a fit to DFT's volumes"}, "values": {"mean_charges_e": {"Mo": 1.2, "Se": -0.25, "At": -0.22}, "charges_of_unlike_sites_e": {"Se1": -0.21, "Se2": -0.35, "Se3": -0.22, "Se4": -0.2}, "mean_basin_volumes_Å3": {"Mo": 13.0, "Se": 27.1, "At": 46.9}}, "ground_state": {"method": "r²SCAN+rVV10", "program": "our DFT code", "energy_above_hull_meV_per_atom": 27, "magnetic_order": "none"}, "notes_on_the_results": {"notes": ["The remaining notes are on the crystal's structure and ground state.", "The crystal's relaxation moved far from the starting structure.", "At its size, the gap in r²SCAN+rVV10 is typically 20 to 40% too narrow, by our tests, and can be under half the real one."]}, "run_times": {"this_property": ["Our DFT code, r²SCAN+rVV10 single point with Bader charges (12 atoms, 120 k-points): 32 s on 16 vCPUs (Intel Xeon)."]}}